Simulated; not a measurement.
{"reaction": "GaF3 + BH3 → GaHF2 + BH2F", "what": "Exchange of ligands in the gas: F on Ga changes places with H on the B of BH3.", "about": "One reaction of two uncharged molecules in the gas. The first is a precursor for atomic layer or chemical vapour deposition, a fragment of one or the product of its earlier exchanges, and the other a co-reactant, etchant, by-product or radical that it may meet. Such reactions run where doses overlap, and are only analogues of those on a surface. The reaction was listed by rule, so the same pair may react faster in another way, and its molecules may never have been made. Each is taken as a monomer, though some, such as BH3 and many of Al's, dimerise. Formulas show which atoms are joined, and no multiple bonds.", "method": {"program": "PySCF 2.15.1, in Gaussian basis sets with density fitting. Elements beyond Kr have scalar-relativistic core potentials, and lighter ones no relativity.", "search": "The learned potential OrbMol-v2 searched each molecule's shapes, conformers and spins. It sought the path from random guesses with the bonds half made, and by drawing the free molecules together, and followed each saddle down on both sides. Isomers of one complex are taken to interconvert freely.", "structures": "The lowest few forms of each molecule and the lowest path's saddles were relaxed in ωB97X-D3(BJ), in def2-TZVP with def2-SVP on C and H. So were that path's intermediates, and the reactants' complex and the deepest one where the potential binds them by over 34 kJ/mol, in one whole spin. That functional also gave the harmonic vibrations (by finite differences), the dipoles, the Mayer bond orders and the Hirshfeld charges, whose free atoms are spherical, spin-restricted Hartree–Fock ones.", "energies": "Single points on those structures in def2-TZVPD, with no counterpoise correction. ωB97M-V is the main method, and each molecule has the spin that is lowest in it. Open shells are unrestricted, and so is a singlet saddle, pair's complex or molecule with a partly filled d shell, where ωB97X-D3(BJ) finds that lower. Those states were tested for stability only in that functional, from which the others start. The d⁰ molecules of Cr, Ru and Os were tested too, unless a doubt says otherwise, but are taken as open shells only where all four functionals prefer that by 8 kJ/mol or more, since exact exchange favours it. Other singlet molecules are restricted and untested. r²SCAN has no exact exchange, and usually puts barriers too low. Spin–orbit coupling is left out, but for the levels of free O, OH and halogen atoms, which are from separate first-order PBE0 runs in our DFT code.", "CCSD(T)": "On restricted Hartree–Fock orbitals with a frozen core, in def2-TZVPP, plus MP2's change on going to def2-QZVPP. It isn't extrapolated to a complete basis. Transition metals' outer s and p shells, and the d shells of Ga to Br and In to I, are correlated in these valence bases with no counterpoise correction, which overbinds their saddles and complexes (by up to 26 kJ/mol, or 39%, in a few tests in MP2).", "thermal_terms": "Ideal gases at 1 bar, of rigid rotors with unscaled harmonic vibrations, each in one conformer. The entropy of modes under about 100 cm⁻¹ is damped by Grimme's formula. All the methods share these terms.", "rates": "Transition-state theory from the free reactants over each saddle, with Eckart's tunnelling. That is in series with their meeting, as hard spheres 5 Å across, and with the products' parting, by detailed balance with such a meeting (or for a single product, with its falling apart at kT/h). They're forward rates, in the limit of high pressure, with any complex in a steady state. An error of 10 kJ/mol changes one eightfold at 300 °C. The shared entropies' error can be tenfold too, and isn't in the spread."}, "known_errors": ["Against measurements on small molecules, ωB97M-V missed three of our five marks. Its reaction enthalpies are off by 7 kJ/mol on average (8%) in 27 cases with no transition metal, which passed, and by 20 (24%) in 14 with one, which missed. Its 16 rates of abstraction are off threefold on average, which passed. Its 12 other rates are off twentyfold, and their changes between like cases by 106%, which missed. The worst are its only two of transition metals: Ti(NMe2)4 with NH3 is ten million times too slow, for no known reason, and Fe(CO)4 with H2, which changes spin, 20,000 times too fast. Its 20 activation energies are off by 7 kJ/mol (42%), which missed. In that order CCSD(T), which lacks that Ti case, is off by 6%, 16%, elevenfold, eightfold and 21%. Four more cases have no calculated rate. Nearly all the rates are of silanes and germanes, and none is of Mo, W, Ru, Rh or Ir, nor of an exchange between centres, a silylation, an addition to an oxo or a transfer of O.", "In 47 random cases with a rate, most of them small, a separate search from other random starts gave one over ten times higher in 1 (2%), by 300,000 times, and over ten times lower in 2.", "DFT refines only the potential's lowest saddle for a stage, unless that fails. "], "molecules": {"GaF3": {"spin": "singlet", "reacting_bonds": ["Ga–F 1.73 Å, order 1.06"], "charges_e": ["Ga +0.83"], "dipole_D": 0.02, "symmetry_number": 6}, "BH3": {"spin": "singlet", "reacting_bonds": ["B–H 1.20 Å, order 0.98"], "charges_e": ["B +0.18"], "dipole_D": 0.0, "symmetry_number": 6}, "GaHF2": {"spin": "singlet", "reacting_bonds": ["Ga–H 1.54 Å, order 0.97"], "charges_e": ["Ga +0.68"], "dipole_D": 2.55, "symmetry_number": 2}, "BH2F": {"spin": "singlet", "reacting_bonds": ["B–F 1.32 Å, order 1.21"], "charges_e": ["B +0.26"], "dipole_D": 0.79, "symmetry_number": 2}}, "reaction_enthalpy_at_298_K_kJ_mol": {"ωB97M-V": -99.4, "PW6B95-D3(BJ)": -101.7, "PBE0-D3(BJ)": -99.6, "r²SCAN-D4": -97.0, "CCSD(T)": -92.4, "range": "9.3 kJ/mol, 9% of their mean size", "signs": "agree"}, "of_which_zero_point_kJ_mol": 2.5, "reaction_entropy_at_298_K_J_mol_K": 19.5, "ωB97M-V_reaction_free_energy_at_1_bar_kJ_mol": {"100 °C": -106.7, "200 °C": -108.5, "300 °C": -110.3, "400 °C": -112.0}, "paths": [{"whole_spin": "singlet", "tries": 64, "path": "The lowest found. A lower one may exist.", "stages": [{"no_barrier": "On the potential the free reactants can fall together into an intermediate with both the old and the new bonds with no barrier. ωB97X-D3(BJ) single points at 22 places on that approach, from +0 to -117 kJ/mol over those molecules in their lowest spins, show none over 4 kJ/mol, though one between two of them wouldn't show, and that functional and basis tend to bind more than ωB97M-V does."}, {"saddle_between": "an intermediate with both the old and the new bonds and the products' complex, by descents in DFT", "imaginary_mode_cm-1": "189i", "enthalpy_over_the_free_reactants_at_298_K_kJ_mol": {"ωB97M-V": -100.7, "PW6B95-D3(BJ)": -104.3, "PBE0-D3(BJ)": -104.6, "r²SCAN-D4": -107.5, "CCSD(T)": -96.1, "range": "11.4 kJ/mol, 11% of their mean size", "signs": "agree"}, "of_which_zero_point_kJ_mol": 8.5, "entropy_at_298_K_J_mol_K": -134.5, "parting": ["Ga–F 2.17 Å, order 0.23", "B–H 1.92 Å, order 0.21"], "forming": ["Ga–H 1.58 Å, order 0.75", "B–F 1.40 Å, order 0.89"], "other_bonds_between_the_two": ["Ga–B 2.58 Å, order 0.17"], "charge_on_the_first_reactants_atoms_e": -0.06, "structure_Å": "Ga 0.00 0.00 0.00; F 0.76 0.67 -1.42; F 1.04 -0.41 1.33; F -0.64 -1.95 -0.70; B -1.97 -1.61 -0.43; H -1.56 0.14 0.22; H -2.41 -1.99 0.61; H -2.61 -1.22 -1.36"}], "lowest_complexes_found": [{"what": "the products' complex", "enthalpy_over_the_free_reactants_at_298_K_kJ_mol": {"ωB97M-V": -182.7, "PW6B95-D3(BJ)": -185.3, "PBE0-D3(BJ)": -180.5, "r²SCAN-D4": -186.0, "range": "5.5 kJ/mol, 3% of their mean size", "signs": "agree"}, "entropy_at_298_K_J_mol_K": -142.4, "parting": ["Ga–F 1.94 Å, order 0.50", "B–H 3.66 Å, order 0.00"], "forming": ["Ga–H 1.53 Å, order 0.97", "B–F 1.54 Å, order 0.64"], "other_bonds_between_the_two": ["F–B 1.54 Å, order 0.63"], "charge_on_the_first_reactants_atoms_e": 0.09}, {"what": "an intermediate with both the old and the new bonds", "enthalpy_over_the_free_reactants_at_298_K_kJ_mol": {"ωB97M-V": -102.7, "PW6B95-D3(BJ)": -110.5, "PBE0-D3(BJ)": -112.2, "r²SCAN-D4": -115.7, "range": "13.0 kJ/mol, 12% of their mean size", "signs": "agree"}, "entropy_at_298_K_J_mol_K": -134.6, "parting": ["Ga–F 1.93 Å, order 0.49", "B–H 1.39 Å, order 0.47"], "forming": ["Ga–H 1.68 Å, order 0.49", "B–F 1.52 Å, order 0.64"], "other_bonds_between_the_two": ["Ga–B 2.33 Å, order 0.22"], "charge_on_the_first_reactants_atoms_e": 0.05}]}], "rates": {"°C": [100, 200, 300, 400], "log10_rate_constant_cm3_per_molecule_and_s": {"ωB97M-V": [-9.2, -9.2, -9.1, -9.1], "PW6B95-D3(BJ)": [-9.2, -9.2, -9.1, -9.1], "PBE0-D3(BJ)": [-9.2, -9.2, -9.1, -9.1], "r²SCAN-D4": [-9.2, -9.2, -9.1, -9.1], "CCSD(T)": [-9.2, -9.2, -9.1, -9.1], "range": [0.0, 0.0, 0.0, 0.0]}, "ωB97M-V_log10_chance_per_collision": [0.0, 0.0, 0.0, 0.0], "ωB97M-V_limited_at_300_°C_by": "the reactants' meeting, so this is only a ceiling, and the need to line up can make the real rate far lower", "ωB97M-V_tunnelling_factor_at_the_highest_saddle": [1.0, 1.0, 1.0, 1.0]}, "doubts": ["Some of these results are doubtful; see the notes after them."], "notes_on_the_results": {"doubts": ["Its highest saddle lies below the free reactants in electronic energy, where transition-state theory overstates the rate."]}, "run_times": ["search over shapes, conformers and spins, with the learned potential OrbMol-v2, 4 runs (4 atoms): 12 to 18 s each on 4 vCPUs (AMD EPYC, Intel Xeon).", "ωB97X-D3(BJ) relaxations and vibrations, and single points in four functionals, in PySCF, 4 runs (4 atoms): 14 to 86 s each on 4 vCPUs (AMD EPYC, Intel Xeon).", "search for a reaction's path, with the learned potential OrbMol-v2 (8 atoms): 155 s on 16 vCPUs (AMD EPYC).", "ωB97X-D3(BJ) single points along a path, in PySCF (8 atoms): 101 s on 8 vCPUs (AMD EPYC).", "ωB97X-D3(BJ) saddle search and vibrations, and single points in four functionals, in PySCF (8 atoms): 584 s on 8 vCPUs (Intel Xeon).", "ωB97X-D3(BJ) relaxation of a complex, its vibrations, and single points in four functionals, in PySCF, 2 runs (8 atoms): 130 to 184 s each on 8 vCPUs (AMD EPYC).", "CCSD(T) in a triple-zeta basis, and MP2 in that and a quadruple-zeta one, in PySCF (8 atoms): 351 s on 8 vCPUs (Intel Xeon).", "CCSD(T) in a triple-zeta basis, and MP2 in that and a quadruple-zeta one, in PySCF, 4 runs (4 atoms): 5 to 91 s each on 4 vCPUs (AMD EPYC, Intel Xeon)."]}